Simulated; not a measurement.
{"material": "P-4m2 AlInP₂(112) [zincblende (110)] on P6₃mc ZnO(11-20)", "family": "junctions of semiconductors and insulators", "design": {"substrate": "ZnO", "film": "AlInP2", "fit": 1}, "method": "One abrupt interface between two stoichiometric slabs in vacuum, at 0 K, with the film strained to the substrate. Indices are on the axes of each space group's standard setting. Each crystal was relaxed beforehand in r²SCAN+rVV10 in VASP. The learned potential PET-MAD ranked its faces and endings, and with D3 chose the arrangement, and but for magnetic metals and some other magnets set the film's thinning and inner displacements and each slab's far face, which DFT holds as they are. r²SCAN+rVV10 in our DFT code (PAW, 480 eV, dipole correction) relaxed up to 6 Å on each side of the interface, and the same atoms of each slab alone, for up to three pairs of endings. The values are those of the pair with the highest work of separation less the cost of its two cuts, which is the potential's less what the bare slabs gain in DFT. Band edges are those of the unstrained bulk crystals in HSE06, plus any spin–orbit shift from r²SCAN in VASP, lined up by the atoms' potentials in each slab's middle, and followed to the interface along any field there.", "check_against_measurements": {"summary": "The valence offsets were compared with published measurements on 103 pairs, whatever face was measured, and the conduction offsets on 40, many of them derived from measured gaps. They were 0.91 and 0.93 eV off (root mean square). Half of the valence offsets were within 0.38 eV, but 19 missed by over 1 eV, and the worst by 3.9 eV. Sorted afterwards, those with a face that is said to be made neutral by a partly filled plane, or with a warning of a field, did no better than predicting no change, and those with a gap of over 6 eV were about 1.2 eV off. The work and the dipole are unchecked. About a fifth of the library was added after this comparison: most of its magnets, ordered alloys and semimetals, every crystal of over 24 atoms, and those with Pr, Nd or a noble gas.", "properties": {"valence offset": {"bar": "missed, with a mean error in a change of 0.92 eV, against a bar of 0.35 and 1.76 for predicting no change", "least_change_taken_as_resolved": "0.95 eV"}, "conduction offset": {"bar": "missed, with a mean error in a change of 0.70 eV, against a bar of 0.35 and 1.42 for predicting no change", "least_change_taken_as_resolved": "0.95 eV"}}}, "warnings": ["AlInP₂ is a small ordered cell, which stands for a crystal whose mixed atoms are usually disordered. Its gap and band edges may differ from a random one's by a few tenths of an eV.", "Nothing tests how far the two crystals would react in time, or whether this interface could be grown. Other faces, endings or oxygen contents can give very different values."], "caution": "Some of these results are doubtful; see the notes after them.", "substrate": {"formula": "ZnO", "space_group": "P6_3mc", "lattice_lengths_A": [3.232, 3.232, 5.202], "face": "(11-20)", "cells_in_the_ending": 1, "outer_planes_before_relaxing": "Zn₂O₂, Zn₂O₂ at 1.6 Å", "on_the_relaxed_bare_face": "each element's outermost atom lies at a depth of 0.0 Å for O and 0.2 Å for Zn", "hse06_gap_eV": 2.52, "r2scan_rvv10_gap_without_spin_orbit_coupling_eV": 1.19, "spin_orbit_coupling_included": true, "bare_ionisation_energy_eV": 7.15, "bare_electron_affinity_eV": 4.63}, "film": {"formula": "AlInP2", "space_group": "P-4m2", "lattice_lengths_A": [4.0, 4.0, 5.688], "face": "(112)", "cells_in_the_ending": 1, "outer_planes_before_relaxing": "AlInP₂, AlInP₂ at 2.1 Å", "on_the_relaxed_bare_face": "each element's outermost atom lies at a depth of 0.0 Å for P, 0.7 Å for In and 0.8 Å for Al", "note": "The lattice lengths are the unstrained crystal's, and the bare levels the strained film's.", "hse06_gap_eV": 2.19, "r2scan_rvv10_gap_without_spin_orbit_coupling_eV": 1.84, "spin_orbit_coupling_included": true, "bare_ionisation_energy_eV": 5.75, "bare_electron_affinity_eV": 3.57}, "fit": "2 cells of AlInP₂(112) on 3 of ZnO(11-20), with [1-10] along [1-100], in 87.4 Å² and 240 atoms; the film is strained by −1.0% and −2.7% in the plane and +1.2% along its normal", "values": {"valence_offset_eV": 1.54, "conduction_offset_eV": 1.21, "work_of_separation_J_per_m2": 1.29, "shortest_distance_across_A": 1.67, "interface_dipole_eV": 0.15, "alignment": "staggered (type II), with the lower conduction edge in ZnO and the higher valence edge in AlInP₂"}, "standard_errors": {}, "definitions": {"valence_offset_eV": "The film's valence edge less the substrate's.", "conduction_offset_eV": "The film's conduction edge less the substrate's.", "work_of_separation_J_per_m2": "The energy to part the interface into two relaxed slabs, with the film still strained.", "shortest_distance_across_A": "The shortest distance between an atom of the substrate and one of the film.", "interface_dipole_eV": "How far joining raises the film's levels against the substrate's, from where a common vacuum level puts them."}, "search": ["the learned potential PET-MAD, with D3's dispersion, relaxed 32 placings, and has a work of separation of 1.26 J/m² for this one", "ZnO ends, before relaxing and in one cell of its face, in Zn₂O₂, Zn₂O₂ at 1.6 Å", "AlInP₂ ends, before relaxing and in one cell of its face, in AlInP₂, AlInP₂ at 2.1 Å", "AlInP₂'s indices are on its ordered cell's axes, and its (112) is the (110) face of its parent zincblende"], "other_endings": [], "bonding": "shortest distance across 1.67 Å (P–O, the film's atom first); contacts within 1.17 times their covalent radii and 0.7 Å of both atoms' shortest: P–O 1.1 per nm² at 1.67 Å, Al–O 2.3 per nm² at 1.77–1.80 Å, In–O 1.1 per nm² at 2.17 Å, P–Zn 3.4 per nm² at 2.27–2.31 Å, In–Zn 1.1 per nm² at 2.43 Å", "structure": {"cell_A": [[0.0, 5.598, 0.0], [-15.606, 0.0, 0.0], [0.0, 0.0, 53.76]], "symbols": "Zn Zn O O Zn Zn O O Zn Zn O O Zn Zn O O Zn Zn O O Zn Zn O O Zn Zn O O Zn Zn O O Zn Zn O O Zn Zn O O Zn Zn O O Zn Zn O O Zn Zn O O Zn Zn O O Zn Zn O O Zn Zn O O Zn Zn O O Zn Zn O O Zn Zn O O Zn Zn O O Zn Zn O O Zn Zn O O Zn Zn O O Zn Zn O O Zn Zn O O Zn Zn O O Zn Zn O O Zn Zn O O Zn Zn O O Zn Zn O O Zn Zn O O Zn Zn O O Zn Zn O O Zn Zn O O Zn Zn O O Zn Zn O O Zn Zn O O Zn Zn O O Zn Zn O O Zn Zn O O Zn Zn O O Zn Zn O O P In Al P P In Al P P In Al P P In Al P P In Al P P In Al P P In Al P P In Al P P In Al P P In Al P P In Al P P In Al P P In Al P P In Al P P In Al P P In Al P P In Al P P In Al P", "substrate_atoms": 168, "positions_from_the_learned_potential_A": [[-10.54, 0.71, 7.49], [-7.94, 4.9, 7.5], [-7.16, 0.98, 7.25], [-9.76, 4.63, 7.25], [-10.4, 3.69, 8.82], [-7.8, 1.91, 8.82], [-7.17, 3.76, 8.87], [-9.77, 1.84, 8.87], [-10.41, 0.92, 10.5], [-7.81, 4.68, 10.5], [-7.19, 0.95, 10.47], [-9.79, 4.65, 10.47], [-10.4, 3.73, 12.09], [-7.8, 1.87, 12.09], [-7.18, 3.73, 12.09], [-9.78, 1.87, 12.09], [-10.4, 0.93, 13.7], [-7.8, 4.66, 13.7], [-7.18, 0.93, 13.7], [-9.78, 4.66, 13.7], [-10.4, 3.73, 15.32], [-7.8, 1.87, 15.32], [-7.18, 3.73, 15.32], [-9.78, 1.87, 15.32], [-10.4, 0.93, 16.94], [-7.8, 4.66, 16.94], [-7.18, 0.93, 16.94], [-9.78, 4.66, 16.94], [-10.4, 3.73, 18.55], [-7.8, 1.87, 18.55], [-7.18, 3.73, 18.55], [-9.78, 1.87, 18.55], [-10.4, 0.93, 20.17], [-7.8, 4.66, 20.17], [-7.18, 0.93, 20.17], [-9.78, 4.66, 20.17], [-10.4, 3.73, 21.78], [-7.8, 1.87, 21.78], [-7.18, 3.73, 21.78], [-9.78, 1.87, 21.78], [-10.39, 0.95, 23.42], [-7.81, 4.68, 23.38], [-7.22, 0.97, 23.45], [-9.78, 4.66, 23.44], [-10.45, 3.75, 25.05], [-7.88, 1.98, 24.97], [-7.24, 3.84, 25.13], [-9.84, 1.86, 25.13], [-10.5, 0.94, 26.75], [-7.89, 4.93, 26.61], [-7.16, 1.14, 26.65], [-9.82, 4.67, 26.71], [-10.62, 3.67, 28.25], [-7.59, 2.41, 27.97], [-7.23, 4.22, 28.47], [-9.48, 1.95, 28.4], [-5.34, 0.71, 7.49], [-2.74, 4.9, 7.5], [-1.96, 0.98, 7.25], [-4.56, 4.63, 7.25], [-5.2, 3.69, 8.82], [-2.6, 1.91, 8.82], [-1.97, 3.76, 8.87], [-4.57, 1.84, 8.87], [-5.21, 0.92, 10.5], [-2.61, 4.68, 10.5], [-1.98, 0.95, 10.47], [-4.58, 4.65, 10.47], [-5.2, 3.73, 12.09], [-2.6, 1.87, 12.09], [-1.97, 3.73, 12.09], [-4.57, 1.87, 12.09], [-5.2, 0.93, 13.7], [-2.6, 4.66, 13.7], [-1.97, 0.93, 13.7], [-4.57, 4.66, 13.7], [-5.2, 3.73, 15.32], [-2.6, 1.87, 15.32], [-1.97, 3.73, 15.32], [-4.57, 1.87, 15.32], [-5.2, 0.93, 16.94], [-2.6, 4.66, 16.94], [-1.97, 0.93, 16.94], [-4.57, 4.66, 16.94], [-5.2, 3.73, 18.55], [-2.6, 1.87, 18.55], [-1.97, 3.73, 18.55], [-4.57, 1.87, 18.55], [-5.2, 0.93, 20.17], [-2.6, 4.66, 20.17], [-1.97, 0.93, 20.17], [-4.57, 4.66, 20.17], [-5.2, 3.73, 21.78], [-2.6, 1.87, 21.78], [-1.97, 3.73, 21.78], [-4.57, 1.87, 21.78], [-5.24, 0.97, 23.39], [-2.67, 4.68, 23.31], [-1.96, 0.89, 23.35], [-4.64, 4.7, 23.43], [-5.26, 3.8, 25.07], [-2.66, 1.83, 24.89], [-1.95, 3.62, 24.79], [-4.62, 1.94, 25.0], [-5.18, 1.01, 26.61], [-2.6, 4.53, 26.32], [-2.07, 0.77, 26.45], [-4.58, 4.77, 26.65], [-4.08, 3.99, 28.4], [-2.77, 1.56, 28.06], [-2.15, 3.36, 27.84], [-4.77, 2.14, 28.24], [-0.14, 0.71, 7.49], [-13.14, 4.9, 7.5], [-12.36, 0.98, 7.25], [-14.96, 4.63, 7.25], [-0.0, 3.69, 8.82], [-13.0, 1.91, 8.82], [-12.37, 3.76, 8.87], [-14.97, 1.84, 8.87], [-0.01, 0.92, 10.5], [-13.01, 4.68, 10.5], [-12.39, 0.95, 10.47], [-14.99, 4.65, 10.47], [-15.6, 3.73, 12.09], [-13.0, 1.87, 12.09], [-12.38, 3.73, 12.09], [-14.98, 1.87, 12.09], [-15.6, 0.93, 13.7], [-13.0, 4.66, 13.7], [-12.38, 0.93, 13.7], [-14.98, 4.66, 13.7], [-15.6, 3.73, 15.32], [-13.0, 1.87, 15.32], [-12.38, 3.73, 15.32], [-14.98, 1.87, 15.32], [-15.6, 0.93, 16.94], [-13.0, 4.66, 16.94], [-12.38, 0.93, 16.94], [-14.98, 4.66, 16.94], [-15.6, 3.73, 18.55], [-13.0, 1.87, 18.55], [-12.38, 3.73, 18.55], [-14.98, 1.87, 18.55], [-15.6, 0.93, 20.17], [-13.0, 4.66, 20.17], [-12.38, 0.93, 20.17], [-14.98, 4.66, 20.17], [-15.6, 3.73, 21.78], [-13.0, 1.87, 21.78], [-12.38, 3.73, 21.78], [-14.98, 1.87, 21.78], [-15.59, 0.9, 23.37], [-12.99, 4.66, 23.38], [-12.36, 0.92, 23.4], [-14.96, 4.65, 23.4], [-15.6, 3.64, 24.94], [-12.99, 1.81, 25.01], [-12.41, 3.68, 24.98], [-14.98, 1.79, 25.06], [-0.13, 0.79, 26.54], [-13.12, 4.53, 26.61], [-12.48, 0.78, 26.65], [-15.11, 4.54, 26.63], [-0.28, 3.69, 28.23], [-13.47, 1.8, 28.01], [-12.47, 3.35, 27.97], [-15.47, 1.69, 28.41], [-14.94, 5.09, 46.51], [-12.87, 0.62, 45.78], [-1.23, 0.55, 45.75], [-3.06, 4.88, 46.32], [-1.28, 2.33, 44.25], [-14.86, 3.81, 44.29], [-3.13, 3.77, 44.23], [-5.01, 2.37, 44.02], [-3.21, 5.14, 42.26], [-1.17, 0.99, 42.11], [-12.9, 0.96, 42.11], [-14.75, 5.11, 42.07], [-12.97, 2.36, 40.21], [-3.12, 3.81, 40.11], [-14.84, 3.78, 40.11], [-1.09, 2.35, 40.01], [-14.91, 5.16, 38.18], [-12.87, 1.01, 38.08], [-1.17, 0.98, 38.08], [-3.03, 5.15, 37.98], [-1.24, 2.36, 36.15], [-14.81, 3.81, 36.05], [-3.11, 3.78, 36.04], [-4.97, 2.35, 35.95], [-3.21, 5.16, 34.09], [-1.18, 1.02, 34.01], [-12.86, 0.91, 34.1], [-14.75, 5.14, 33.94], [-12.94, 2.25, 32.18], [-3.0, 3.92, 31.9], [-14.82, 3.65, 32.13], [-1.08, 2.3, 31.81], [-14.9, 4.73, 30.09], [-5.18, 1.08, 30.07], [-0.66, 0.95, 29.89], [-2.98, 5.5, 29.85], [-7.14, 5.09, 46.51], [-5.06, 0.62, 45.78], [-9.03, 0.55, 45.75], [-10.86, 4.88, 46.32], [-9.08, 2.33, 44.25], [-7.05, 3.81, 44.29], [-10.94, 3.77, 44.23], [-12.81, 2.37, 44.02], [-11.02, 5.14, 42.26], [-8.97, 0.99, 42.11], [-5.09, 0.96, 42.11], [-6.95, 5.11, 42.07], [-5.16, 2.36, 40.21], [-10.93, 3.81, 40.11], [-7.03, 3.78, 40.11], [-8.89, 2.35, 40.01], [-7.1, 5.16, 38.18], [-5.06, 1.01, 38.08], [-8.97, 0.98, 38.08], [-10.83, 5.15, 37.98], [-9.04, 2.36, 36.15], [-7.0, 3.81, 36.05], [-10.91, 3.78, 36.04], [-12.77, 2.35, 35.95], [-10.97, 5.14, 34.15], [-8.94, 1.02, 34.02], [-5.05, 1.05, 33.98], [-6.91, 5.2, 33.89], [-5.14, 2.55, 32.06], [-10.89, 3.69, 32.13], [-7.05, 3.89, 31.92], [-8.81, 2.35, 31.85], [-7.23, 5.18, 29.83], [-12.9, 0.6, 30.31], [-9.16, 1.04, 29.92], [-10.76, 5.06, 30.07]], "relaxed_positions_A": [[-10.54, 0.71, 7.49], [-7.94, 4.9, 7.5], [-7.16, 0.98, 7.25], [-9.76, 4.63, 7.25], [-10.4, 3.69, 8.82], [-7.8, 1.91, 8.82], [-7.17, 3.76, 8.87], [-9.77, 1.84, 8.87], [-10.41, 0.92, 10.5], [-7.81, 4.68, 10.5], [-7.19, 0.95, 10.47], [-9.79, 4.65, 10.47], [-10.4, 3.73, 12.09], [-7.8, 1.87, 12.09], [-7.18, 3.73, 12.09], [-9.78, 1.87, 12.09], [-10.4, 0.93, 13.7], [-7.8, 4.66, 13.7], [-7.18, 0.93, 13.7], [-9.78, 4.66, 13.7], [-10.4, 3.73, 15.32], [-7.8, 1.87, 15.32], [-7.18, 3.73, 15.32], [-9.78, 1.87, 15.32], [-10.4, 0.93, 16.94], [-7.8, 4.66, 16.94], [-7.18, 0.93, 16.94], [-9.78, 4.66, 16.94], [-10.4, 3.73, 18.55], [-7.8, 1.87, 18.55], [-7.18, 3.73, 18.55], [-9.78, 1.87, 18.55], [-10.4, 0.93, 20.17], [-7.8, 4.66, 20.17], [-7.18, 0.93, 20.17], [-9.78, 4.66, 20.17], [-10.4, 3.73, 21.78], [-7.8, 1.87, 21.78], [-7.18, 3.73, 21.78], [-9.78, 1.87, 21.78], [-10.38, 0.96, 23.45], [-7.83, 4.69, 23.4], [-7.19, 0.97, 23.44], [-9.78, 4.67, 23.45], [-10.47, 3.79, 25.15], [-7.81, 2.0, 24.99], [-7.16, 3.86, 25.11], [-9.75, 1.92, 25.1], [-10.37, 0.98, 26.73], [-7.7, 4.94, 26.64], [-7.06, 1.18, 26.69], [-9.61, 4.74, 26.73], [-10.41, 3.82, 28.34], [-7.59, 2.35, 28.07], [-7.14, 4.16, 28.55], [-9.44, 1.91, 28.48], [-5.34, 0.71, 7.49], [-2.74, 4.9, 7.5], [-1.96, 0.98, 7.25], [-4.56, 4.63, 7.25], [-5.2, 3.69, 8.82], [-2.6, 1.91, 8.82], [-1.97, 3.76, 8.87], [-4.57, 1.84, 8.87], [-5.21, 0.92, 10.5], [-2.61, 4.68, 10.5], [-1.98, 0.95, 10.47], [-4.58, 4.65, 10.47], [-5.2, 3.73, 12.09], [-2.6, 1.87, 12.09], [-1.97, 3.73, 12.09], [-4.57, 1.87, 12.09], [-5.2, 0.93, 13.7], [-2.6, 4.66, 13.7], [-1.97, 0.93, 13.7], [-4.57, 4.66, 13.7], [-5.2, 3.73, 15.32], [-2.6, 1.87, 15.32], [-1.97, 3.73, 15.32], [-4.57, 1.87, 15.32], [-5.2, 0.93, 16.94], [-2.6, 4.66, 16.94], [-1.97, 0.93, 16.94], [-4.57, 4.66, 16.94], [-5.2, 3.73, 18.55], [-2.6, 1.87, 18.55], [-1.97, 3.73, 18.55], [-4.57, 1.87, 18.55], [-5.2, 0.93, 20.17], [-2.6, 4.66, 20.17], [-1.97, 0.93, 20.17], [-4.57, 4.66, 20.17], [-5.2, 3.73, 21.78], [-2.6, 1.87, 21.78], [-1.97, 3.73, 21.78], [-4.57, 1.87, 21.78], [-5.22, 0.96, 23.4], [-2.63, 4.71, 23.3], [-1.93, 0.91, 23.32], [-4.6, 4.7, 23.41], [-5.19, 3.8, 25.06], [-2.6, 1.88, 24.87], [-1.9, 3.66, 24.76], [-4.58, 1.94, 25.0], [-5.07, 1.04, 26.66], [-2.59, 4.62, 26.26], [-2.02, 0.82, 26.37], [-4.58, 4.75, 26.66], [-4.03, 3.94, 28.4], [-2.55, 1.66, 28.03], [-2.12, 3.53, 27.75], [-4.55, 2.02, 28.32], [-0.14, 0.71, 7.49], [-13.14, 4.9, 7.5], [-12.36, 0.98, 7.25], [-14.96, 4.63, 7.25], [-0.0, 3.69, 8.82], [-13.0, 1.91, 8.82], [-12.37, 3.76, 8.87], [-14.97, 1.84, 8.87], [-0.01, 0.92, 10.5], [-13.01, 4.68, 10.5], [-12.39, 0.95, 10.47], [-14.99, 4.65, 10.47], [-15.6, 3.73, 12.09], [-13.0, 1.87, 12.09], [-12.38, 3.73, 12.09], [-14.98, 1.87, 12.09], [-15.6, 0.93, 13.7], [-13.0, 4.66, 13.7], [-12.38, 0.93, 13.7], [-14.98, 4.66, 13.7], [-15.6, 3.73, 15.32], [-13.0, 1.87, 15.32], [-12.38, 3.73, 15.32], [-14.98, 1.87, 15.32], [-15.6, 0.93, 16.94], [-13.0, 4.66, 16.94], [-12.38, 0.93, 16.94], [-14.98, 4.66, 16.94], [-15.6, 3.73, 18.55], [-13.0, 1.87, 18.55], [-12.38, 3.73, 18.55], [-14.98, 1.87, 18.55], [-15.6, 0.93, 20.17], [-13.0, 4.66, 20.17], [-12.38, 0.93, 20.17], [-14.98, 4.66, 20.17], [-15.6, 3.73, 21.78], [-13.0, 1.87, 21.78], [-12.38, 3.73, 21.78], [-14.98, 1.87, 21.78], [-15.56, 0.93, 23.44], [-13.01, 4.71, 23.33], [-12.35, 0.95, 23.36], [-14.98, 4.65, 23.41], [-15.55, 3.66, 25.01], [-12.96, 1.86, 24.99], [-12.4, 3.71, 24.84], [-14.96, 1.76, 25.16], [-0.06, 0.78, 26.75], [-13.07, 4.58, 26.54], [-12.28, 0.75, 26.45], [-15.03, 4.51, 26.73], [-0.27, 3.58, 28.34], [-12.89, 1.84, 28.0], [-11.96, 3.32, 27.42], [-16.19, 1.51, 28.61], [-15.03, 4.93, 46.65], [-12.96, 0.46, 45.92], [-1.32, 0.39, 45.89], [-3.15, 4.72, 46.46], [-1.37, 2.18, 44.39], [-14.95, 3.65, 44.43], [-3.22, 3.61, 44.37], [-5.1, 2.21, 44.16], [-3.31, 4.98, 42.4], [-1.26, 0.83, 42.25], [-12.99, 0.8, 42.25], [-14.84, 4.95, 42.21], [-13.06, 2.2, 40.35], [-3.22, 3.65, 40.25], [-14.93, 3.62, 40.25], [-1.18, 2.19, 40.15], [-15.0, 5.0, 38.32], [-12.96, 0.85, 38.22], [-1.26, 0.82, 38.22], [-3.12, 4.99, 38.12], [-1.33, 2.2, 36.29], [-14.9, 3.65, 36.19], [-3.2, 3.62, 36.18], [-5.06, 2.19, 36.09], [-3.31, 5.0, 34.26], [-1.26, 0.82, 34.18], [-12.94, 0.76, 34.2], [-14.83, 4.97, 34.08], [-13.03, 2.04, 32.26], [-3.12, 3.71, 32.09], [-14.88, 3.46, 32.26], [-1.18, 2.12, 32.04], [-15.01, 4.56, 30.25], [-5.16, 1.0, 30.14], [-0.92, 0.69, 30.14], [-3.12, 5.23, 30.08], [-7.23, 4.93, 46.65], [-5.16, 0.46, 45.92], [-9.12, 0.39, 45.89], [-10.95, 4.72, 46.46], [-9.17, 2.18, 44.39], [-7.15, 3.65, 44.43], [-11.03, 3.61, 44.37], [-12.91, 2.21, 44.16], [-11.11, 4.98, 42.4], [-9.06, 0.83, 42.25], [-5.18, 0.8, 42.25], [-7.04, 4.95, 42.21], [-5.26, 2.2, 40.35], [-11.02, 3.65, 40.25], [-7.12, 3.62, 40.25], [-8.99, 2.19, 40.15], [-7.2, 5.0, 38.32], [-5.16, 0.85, 38.22], [-9.06, 0.82, 38.22], [-10.93, 4.99, 38.12], [-9.14, 2.2, 36.29], [-7.09, 3.65, 36.19], [-11.0, 3.62, 36.18], [-12.87, 2.19, 36.09], [-11.05, 4.97, 34.27], [-9.06, 0.9, 34.12], [-5.16, 0.88, 34.11], [-7.02, 5.05, 34.03], [-5.27, 2.38, 32.21], [-11.03, 3.55, 32.18], [-7.14, 3.79, 32.03], [-8.89, 2.23, 31.94], [-7.27, 5.13, 29.89], [-13.17, 0.66, 30.1], [-9.28, 0.94, 29.99], [-10.95, 5.02, 30.19]], "largest_force_eV_per_A": 0.055}, "notes_on_the_results": {"warnings": ["The joined cell has rearranged, moving an atom of O in ZnO by 1.3 Å, and another search could end elsewhere."]}, "run_times": ["structure search with the learned potential PET-MAD and D3 (240 atoms): 600 s on 16 vCPUs (AMD EPYC).", "r²SCAN+rVV10 potentials and edges of a bulk crystal in our DFT code, 2 runs (4 atoms): 4 to 5 s each on 16 vCPUs (AMD EPYC).", "HSE06 band edges of a bulk crystal in our DFT code, 2 runs (4 atoms): 7 to 13 s each on 16 vCPUs (AMD EPYC, Intel Xeon).", "r²SCAN+rVV10 relaxation of a slab in our DFT code, 3 runs (72 to 240 atoms): 56 to 1,199 s each on 16 vCPUs (AMD EPYC, Intel Xeon).", "r²SCAN+rVV10 single point of a slab in our DFT code, 3 runs (72 to 240 atoms): 26 to 271 s each on 16 vCPUs (AMD EPYC)."]}